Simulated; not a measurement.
{"formula": "NaAc(CO3)2", "space_group": "Pmc2_1", "property": "elastic stiffness", "method": {"name": "r²SCAN, from the stresses under strains of about 1% with the atoms relaxed, at 0 K", "program": "dft", "known_error": "In our tests of r²SCAN on semiconductors and insulators without moments, the bulk modulus was typically 6% from the measured one (167 crystals), and the shear modulus 4%, mostly too high (57)."}, "notes": ["The constants are the independent ones, in Voigt's notation, with x along a and y in the plane of a and b.", "The first three moduli are a polycrystal's, as Hill's means of Reuss's and Voigt's bounds, and they give the sound speeds and the Debye temperature. The hydrostatic bulk modulus is a single crystal's, in the limit of zero pressure. The minimum conductivity is Cahill's estimate of what vibrations alone would carry in the same solid fully disordered, at high temperature, and isn't the crystal's.", "An elastically stable crystal can still have unstable vibrations.", "The values leave out spin–orbit coupling.", "The remaining notes are on the crystal's structure and ground state.", "The gap in r²SCAN is typically 20 to 30% too narrow, by our tests."], "structure": {"cell": {"a": 5.26, "b": 6.571, "c": 7.381}, "sites": [["Na", "2a", 0, 0.0255, 0], ["Ac", "2b", 0.5, 0.3647, 0.2998], ["C", "2a", 0, 0.4662, 0.972], ["C", "2b", 0.5, 0.0891, 0.7174], ["O", "2a", 0, 0.3591, 0.3932], ["O", "2b", 0.5, 0.2667, 0.6422], ["O", "4c", 0.213, 0.3783, 0.0069], ["O", "4c", 0.2901, 0.0027, 0.2527]], "relaxed_in": "r²SCAN", "starting_structure": "a guess, made by putting other elements into another crystal's structure, and relaxing or resizing it with learned potentials"}, "values": {"bulk_modulus_GPa": 69.8, "shear_modulus_GPa": 31.2, "young_modulus_GPa": 81.4, "poisson_ratio": 0.31, "elastically_stable": true, "elastic_constants_GPa": {"C11": 154, "C12": 27.0, "C13": 49.8, "C22": 124, "C23": 52.7, "C33": 94.9, "C44": 32.2, "C55": 31.2, "C66": 20.6}, "density_g_per_cm3": 4.82, "hydrostatic_bulk_modulus_GPa": 69.4, "bulk_modulus_bounds_GPa": [69.4, 70.3], "shear_modulus_bounds_GPa": [29.3, 33.1], "universal_anisotropy_index": 0.65, "bulk_over_shear_modulus": 2.24, "young_moduli_along_x_y_z_GPa": [128, 94.8, 62.6], "linear_compressibilities_along_x_y_z_per_TPa": [3.73, 4.71, 5.96], "longitudinal_sound_speed_km_per_s": 4.81, "transverse_sound_speed_km_per_s": 2.54, "mean_sound_speed_km_per_s": 2.84, "debye_temperature_K": 362, "minimum_lattice_thermal_conductivity_W_per_m_K": 1.0}, "ground_state": {"method": "r²SCAN", "program": "dft", "energy_above_hull_meV_per_atom": 0, "magnetic_order": "none"}, "run_times": {"this_property": ["r²SCAN relaxation in a fixed cell for the elastic constants, 7 runs (20 atoms, 72 k-points): from 24 s (6 steps) to 2.1 min (9 steps) on 16 vCPUs, summing to 8.3 min."]}}